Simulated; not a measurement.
{"formula": "SrYO(BO3)", "space_group": "Pnma", "property": "Bader charges", "method": {"name": "r²SCAN, with Bader's analysis of the density", "program": "our DFT code", "known_error": "In our tests on over 100 crystals, our DFT code's and VASP's mean charges of an element differed by 0.01 e in the median, and by about 0.3 e at most, in perchlorates, where our DFT code's match a calculation with all the electrons."}, "notes": ["Sites are numbered by element in the order of the structure's list, and are given only where an element's atoms differ by 0.05 e or more.", "A Bader charge is not an oxidation state: in a salt it's usually smaller, and in an alloy it also counts how the atoms share the space.", "Our own script averages the atoms' charges, and gives any maximum of the density on a bond between two like atoms of a non-metal or metalloid to those atoms.", "The remaining notes are on the crystal's structure and ground state.", "The gap in r²SCAN is typically 20 to 30% too narrow, by our tests."], "values": {"mean_charges_e": {"Sr": 1.63, "Y": 2.24, "B": 2.4, "O": -1.57}, "charges_of_unlike_sites_e": {"O1": -1.44, "O2": -1.62, "O3": -1.61, "O4": -1.6}, "mean_basin_volumes_Å3": {"Sr": 16.8, "Y": 12.6, "B": 1.7, "O": 16.2}}, "structure": {"cell": {"a": 10.925, "b": 3.643, "c": 9.628}, "sites": [["Sr", "4c", 0.0843, 0.25, 0.1561], ["Y", "4c", 0.1097, 0.25, 0.5828], ["B", "4c", 0.2059, 0.25, 0.8645], ["O", "4c", 0.0019, 0.25, 0.3855], ["O", "4c", 0.0786, 0.25, 0.8605], ["O", "4c", 0.2655, 0.25, 0.9907], ["O", "4c", 0.2701, 0.25, 0.7406]], "relaxed_in": "r²SCAN", "starting_structure": "a guess, made by putting other elements into another crystal's structure, and relaxing or resizing it with learned potentials"}, "ground_state": {"method": "r²SCAN", "program": "our DFT code", "energy_above_hull_meV_per_atom": 0, "magnetic_order": "none"}, "run_times": {"this_property": ["Our DFT code, r²SCAN single point with Bader charges (28 atoms, 96 k-points): 16 s on 16 vCPUs (AMD EPYC)."]}}